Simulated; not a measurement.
{"formula": "CuSiAsS", "space_group": "R3m", "property": "phonon spectrum", "method": {"name": "harmonic phonons by finite displacements in r²SCAN", "program": "The DFT code for the forces and phonopy 4.13 for the interpolation, with our own scripts for the force constants and sums", "known_error": "In our tests of r²SCAN on insulators without moments, the highest optical frequency at Γ, without any longitudinal shift, was typically 1.3% from the measured one (91 crystals) and the entropy at 298 K 1.2% (62), with nine in ten within about 6 and 4%, but one soft polar mode was 30% too low."}, "notes": ["The force constants are from frozen waves at 8 distinct wavevectors, on a superlattice that is at least 15 Å across.", "The LO–TO splitting is from Born charges and ε∞ found by perturbation theory with r²SCAN.", "The optical frequencies at Γ are without the shift of the longitudinal modes.", "The sums over the modes are given whether or not the crystal survives to each temperature, and leave out anharmonicity and thermal expansion.", "An instability between the calculated wavevectors could be missed, as could a weak one to a uniform strain.", "The Debye temperature is that of a Debye spectrum with the same mean frequency, and can lie far from the usual one, which rests on the sound waves.", "The dispersion's lines are in the reciprocal axes of the conventional cell, and run from Γ up to the wave that doubles the primitive cell. A point with * is interpolated, which is least sure for the lowest branches, and can make a real mode imaginary. At ζ = 0 the longitudinal modes have their shift for that direction.", "Wavevectors q are in the reciprocal axes of the conventional cell.", "The remaining notes are on the crystal's structure and ground state.", "r²SCAN puts Cu's and Ag's filled d levels too high, so such a compound's gap is typically 0.6 to 1.1 eV too narrow, and can close."], "values": {"has_imaginary_modes": false, "highest_frequency_cm-1": 579, "optical_frequencies_at_gamma_cm-1": [77, 77, 165, 262, 262, 290, 369, 369, 561], "highest_longitudinal_frequency_at_gamma_cm-1": 577, "frequencies_at_zone_boundary_cm-1": {"q = (0, 0, 3/2)": [56, 56, 69, 69, 119, 161, 263, 263, 281, 368, 368, 579], "q = (0, 1/2, 1)": [67, 79, 107, 113, 170, 202, 263, 287, 321, 340, 395, 528], "q = (1/2, 0, 1/2)": [76, 100, 117, 136, 171, 196, 255, 287, 318, 339, 384, 528]}, "dispersion_cm-1": {"(ζ, 0, 0)": {"ζ = 0": [0, 0, 0, 77, 78, 165, 262, 265, 290, 369, 388, 561], "ζ = 3/8*": [70, 88, 114, 126, 167, 194, 255, 284, 312, 340, 388, 527], "ζ = 3/4": [72, 82, 102, 118, 145, 177, 258, 277, 295, 347, 380, 539], "ζ = 9/8*": [51, 71, 82, 95, 110, 164, 267, 270, 279, 361, 376, 562], "ζ = 3/2": [67, 79, 107, 113, 170, 202, 263, 287, 321, 340, 395, 528]}, "(ζ, ζ, 0)": {"ζ = 0": [0, 0, 0, 77, 78, 165, 262, 265, 290, 369, 388, 561], "ζ = 1/6*": [61, 84, 116, 123, 150, 180, 259, 282, 299, 350, 380, 527], "ζ = 1/4": [78, 97, 126, 153, 168, 194, 248, 296, 313, 345, 365, 519], "ζ = 1/3*": [87, 97, 122, 167, 169, 200, 243, 304, 316, 342, 357, 517], "ζ = 1/2": [67, 79, 107, 113, 170, 202, 263, 287, 321, 340, 395, 528]}, "(0, 0, ζ)": {"ζ = 0": [0, 0, 0, 77, 77, 166, 262, 262, 294, 369, 369, 577], "ζ = 3/8*": [20, 20, 42, 77, 77, 165, 262, 262, 293, 369, 369, 577], "ζ = 3/4*": [37, 37, 75, 75, 80, 164, 262, 262, 289, 369, 369, 578], "ζ = 9/8*": [50, 50, 71, 71, 108, 162, 263, 263, 284, 368, 368, 578], "ζ = 3/2": [56, 56, 69, 69, 119, 161, 263, 263, 281, 368, 368, 579]}}, "density_of_states": {"bin_width_cm-1": 40, "percent_of_modes": [0, 9, 18, 9, 13, 1, 11, 14, 8, 9, 0, 0, 1, 7, 0]}, "mean_frequency_cm-1": 236, "mean_frequency_by_element_cm-1": {"Cu": 129, "Si": 344, "As": 183, "S": 289}, "debye_temperature_of_the_mean_frequency_K": 453, "widest_gap_cm-1": 122, "branch_groups": [{"branches": 6, "range_cm-1": [0, 202], "kinetic_energy_percent": {"Cu": 45, "As": 36}}, {"branches": 3, "range_cm-1": [242, 321], "kinetic_energy_percent": {"S": 67, "As": 16, "Cu": 10}}, {"branches": 2, "range_cm-1": [339, 395], "kinetic_energy_percent": {"Si": 80, "As": 17}}, {"branches": 1, "range_cm-1": [517, 579], "kinetic_energy_percent": {"Si": 60, "S": 39}}], "zero_point_energy_meV_per_atom": 43.9, "vibrational_free_energy_meV_per_atom": {"50 K": 44, "100 K": 41, "200 K": 26, "298 K": 1, "600 K": -114, "1000 K": -324}, "vibrational_entropy_J_per_K_mol_atoms": {"50 K": 2.7, "100 K": 8.6, "200 K": 19.6, "298 K": 27.9, "600 K": 44.1, "1000 K": 56.6}, "isochoric_heat_capacity_J_per_K_mol_atoms": {"50 K": 5.5, "100 K": 12.1, "200 K": 19.2, "298 K": 21.9, "600 K": 24.1, "1000 K": 24.6}, "isochoric_specific_heat_at_298_K_J_per_g_K": 0.441, "mean_on_site_force_constant_N_per_m": {"Cu": 78, "Si": 224, "As": 182, "S": 185}, "rms_displacement_along_one_axis_at_298_K_Å": {"Cu": 0.112, "Si": 0.082, "As": 0.079, "S": 0.091}, "rms_displacement_along_one_axis_at_0_K_Å": {"Cu": 0.051, "Si": 0.048, "As": 0.039, "S": 0.049}, "rms_displacement_by_axis_at_298_K_Å": {"Cu": {"c": 0.108, "perpendicular to c": 0.114}, "Si": {"c": 0.084, "perpendicular to c": 0.081}, "As": {"c": 0.08, "perpendicular to c": 0.079}, "S": {"c": 0.083, "perpendicular to c": 0.094}}}, "structure": {"cell": {"a": 3.774, "c": 18.503}, "sites": [["Cu", "3a", 0, 0, 0], ["Si", "3a", 0, 0, 0.4824], ["As", "3a", 0, 0, 0.8708], ["S", "3a", 0, 0, 0.3686]], "relaxed_in": "r²SCAN", "starting_structure": "a guess, made by putting other elements into another crystal's structure, and relaxing or resizing it with learned potentials"}, "ground_state": {"method": "r²SCAN", "program": "dft", "energy_above_hull_meV_per_atom": 0, "magnetic_order": "none"}, "notes_on_the_results": {"notes": ["The zone's boundary is listed only where a wave doubles the cell. The softest mode there has 45% of its kinetic energy on Cu, 25% on As, 18% on S and 12% on Si, and moves the atoms mostly perpendicular to c. Cu moves furthest."]}, "run_times": {"this_property": ["r²SCAN single point, 9 runs (4 atoms, 864 k-points): 18 to 47 s each on 4 vCPUs (AMD EPYC), summing to 5.7 min.", "r²SCAN single point, 49 runs: from 14 s (8 atoms, 432 k-points) to 44 s (16 atoms, 216 k-points) on 16 vCPUs (AMD EPYC), summing to 23 min.", "r²SCAN DFPT permittivity and Born charges with their ground state (4 atoms, 500 k-points, further k-points of its own for the field's response): 22 s on 16 vCPUs (AMD EPYC).", "phonopy, phonon spectrum and thermal properties from given force constants (4 atoms): 2 s on 4 vCPUs (AMD EPYC).", "phonopy, phonon density of states from given force constants (4 atoms): 2 s on 4 vCPUs (AMD EPYC).", "phonopy, phonon dispersion from given force constants (4 atoms): 1 s on 4 vCPUs (AMD EPYC).", "Together these used 6.7 vCPU-hours."]}}